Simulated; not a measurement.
{"formula": "BaNi4Ga2", "space_group": "P4_2/mnm", "property": "magnetic ground state among collinear orders", "method": {"name": "r²SCAN", "program": "dft", "known_error": "On metals of V to Ni other than oxides and halides in our tests, it told rightly whether a magnet has a net moment or is an antiferromagnet in 82 of 96, made strong magnets' net moments 14% too large on average, and gave moments to 13 of 22 that have no magnetic order. Its competing phases and elements may have used any of our builds. Put on one zero, their energies agreed within 0.13 meV per atom in nine of ten, but about one magnetic run in fifty ended in another state."}, "notes": ["The moments are spins alone, and a site's is that within a sphere whose radius is about 0.4 of its atom's shortest bond.", "The polarisation is averaged over about 0.1 eV.", "Moments that are too large can reverse the polarisation's sign, as they do in iron.", "In our tests r²SCAN made most magnetic metals' net moments too large, a few by over half. A weak moment can be several times too large, and even a large one may not be real."], "caution": "Some of these results are doubtful; see the notes after them.", "values": {"magnetic_order": "ferromagnetic", "kind_of_order_is_decided_in_this_method": true, "net_moment_μB_per_formula_unit": 1.16, "magnetisation_T": 0.12, "site_moments_μB": {"Ni": 0.35}, "spin_polarisation_at_fermi_level_percent": 8, "list_of_orders": [{"order": "parallel spins", "energy_meV_per_magnetic_atom": 0}, {"order": "no moments", "energy_meV_per_magnetic_atom": 9.7}]}, "structure": {"cell": {"a": 7.775, "c": 3.649}, "sites": [["Ba", "2a", 0, 0, 0], ["Ni", "8i", 0.1368, 0.5768, 0], ["Ga", "4f", 0.2689, 0.2689, 0]], "relaxed_in": "r²SCAN", "starting_structure": "a guess, made by putting other elements into a known structure and scaling its cell"}, "ground_state": {"method": "r²SCAN", "program": "dft", "energy_above_hull_meV_per_atom": 195}, "notes_on_the_results": {"notes": ["By their coarse meshes of k-points, the list's energies can be several meV off.", "DFT often gives a metal weak moments that the real one lacks, so this one's may not be real.", "This is the lowest state found from 22 collinear starts. The list's distances and energies, per Ni, are from rougher runs with fewer k-points, on the structure relaxed from parallel spins. With the two compared states relaxed and with the full k-points, the best other state lies 4.6 meV per Ni higher."]}}